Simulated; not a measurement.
{"material": "ZrNi2Si2", "structure_type": "ThCr2Si2 type", "space_group": "I4/mmm (139)", "method": "Plane-wave PAW DFT, on a perfect, fully ordered crystal. r²SCAN, PBEsol and RPBE each relaxed it at 0 K within its space group, and searched its primitive cell for a lower electronic or magnetic state. Each keeps its own lattice. The main method is r²SCAN, whose lattice and moments any further method takes, with no such search. Spin–orbit coupling is left out unless it's named. The values are thermal means at 295 K over the interpolated bands' Fermi surface, of both spins. ρλ is the resistivity times the mean free path if every state has the same path, and at equal specularity and reflection a lower one usually means that walls and grain boundaries cost less. Its mean is that of the mean conductivity. The ballistic conductance is per area of the named plane. Sheets are counted in the double-zone scheme where the space group sticks bands together. A separate HSE06 run did search for a lower state, and the doubts give its result. These values have no lab check of their own.", "conventional_cell_by_method": {"r²SCAN": {"a_A": 3.749, "c_A": 9.6481}, "PBEsol": {"a_A": 3.7296, "c_A": 9.6383}, "RPBE": {"a_A": 3.7946, "c_A": 9.8017}}, "primitive_cell_in_r²SCAN": {"vectors_A": [[-1.8745, 1.8745, 4.8241], [1.8745, -1.8745, 4.8241], [1.8745, 1.8745, -4.8241]], "fractional_sites": [["Zr", 0.0, 0.0, 0.0], ["Si", 0.6206, 0.6206, 0.0], ["Si", 0.3794, 0.3794, 0.0], ["Ni", 0.75, 0.25, 0.5], ["Ni", 0.25, 0.75, 0.5]]}, "by_method": {"r²SCAN": {"rho_lambda_1e-16_ohm_m2": {"along a": 11.7, "along c": 7.21, "mean": 9.69}, "ballistic_conductance_1e15_S_m2": {"(001)": 0.908, "(100)": 0.699, "(110)": 0.671, "(101)": 0.747, "(111)": 0.682, "mean over all planes": 0.774}, "area_of_both_spins_per_A2": 31.6, "mean_speed_1e5_m_s": 5.63, "states_per_eV_and_atom": 0.511}, "PBEsol": {"rho_lambda_1e-16_ohm_m2": {"along a": 11.4, "along c": 7.2, "mean": 9.55}, "ballistic_conductance_1e15_S_m2": {"(001)": 0.913, "(100)": 0.712, "(110)": 0.685, "(101)": 0.759, "(111)": 0.695, "mean over all planes": 0.785}, "area_of_both_spins_per_A2": 32.0, "mean_speed_1e5_m_s": 5.35, "states_per_eV_and_atom": 0.542}, "RPBE": {"rho_lambda_1e-16_ohm_m2": {"along a": 12.0, "along c": 7.43, "mean": 9.94}, "ballistic_conductance_1e15_S_m2": {"(001)": 0.883, "(100)": 0.682, "(110)": 0.657, "(101)": 0.728, "(111)": 0.667, "mean over all planes": 0.755}, "area_of_both_spins_per_A2": 30.8, "mean_speed_1e5_m_s": 5.17, "states_per_eV_and_atom": 0.567}, "r²SCAN with spin–orbit coupling": {"rho_lambda_1e-16_ohm_m2": {"along a": 11.7, "along c": 7.24, "mean": 9.7}, "ballistic_conductance_1e15_S_m2": {"(001)": 0.904, "(100)": 0.699, "(110)": 0.671, "(101)": 0.747, "(111)": 0.682, "mean over all planes": 0.773}, "area_of_both_spins_per_A2": 31.5, "mean_speed_1e5_m_s": 5.61, "states_per_eV_and_atom": 0.512}, "LAK": {"rho_lambda_1e-16_ohm_m2": {"along a": 11.8, "along c": 7.24, "mean": 9.76}, "ballistic_conductance_1e15_S_m2": {"(001)": 0.904, "(100)": 0.694, "(110)": 0.663, "(101)": 0.741, "(111)": 0.675, "mean over all planes": 0.769}, "area_of_both_spins_per_A2": 31.3, "mean_speed_1e5_m_s": 5.54, "states_per_eV_and_atom": 0.519}, "TASK": {"rho_lambda_1e-16_ohm_m2": {"along a": 11.8, "along c": 7.19, "mean": 9.75}, "ballistic_conductance_1e15_S_m2": {"(001)": 0.907, "(100)": 0.691, "(110)": 0.662, "(101)": 0.741, "(111)": 0.675, "mean over all planes": 0.77}, "area_of_both_spins_per_A2": 31.4, "mean_speed_1e5_m_s": 5.97, "states_per_eV_and_atom": 0.479}, "HSE06": {"rho_lambda_1e-16_ohm_m2": {"along a": 11.9, "along c": 7.22, "mean": 9.77}, "ballistic_conductance_1e15_S_m2": {"(001)": 0.909, "(100)": 0.692, "(110)": 0.666, "(101)": 0.735, "(111)": 0.677, "mean over all planes": 0.767}, "area_of_both_spins_per_A2": 31.3, "mean_speed_1e5_m_s": 7.46, "states_per_eV_and_atom": 0.366}}, "mean_rho_lambda": {"range_across_methods_as_percent_of_their_mean": 4.0, "over_copper's_in_the_same_functional": {"r²SCAN": 1.47, "PBEsol": 1.46, "RPBE": 1.44, "r²SCAN with spin–orbit coupling": 1.47, "LAK": 1.48, "TASK": 1.48, "HSE06": 1.48}}, "sheets_in_r²SCAN_at_0_K_with_at_least_1_percent_of_the_area": [{"copies": 1, "form": "open", "percent_of_the_area": 50.0, "mean_speed_1e5_m_s": 6.18}, {"copies": 1, "form": "open", "percent_of_the_area": 40.0, "mean_speed_1e5_m_s": 4.49}, {"copies": 1, "form": "closed, around holes", "percent_of_the_area": 10.0, "mean_speed_1e5_m_s": 7.29}], "percent_of_the_projected_states_within_0.1_eV_of_the_Fermi_level_in_r²SCAN": {"Zr s": 1, "Zr d": 31, "Si s": 2, "Si p": 15, "Si d": 1, "Ni s": 1, "Ni p": 2, "Ni d": 47}, "notes_on_the_results": {"doubts": ["In HSE06 the program warned of a possible lower state, with a gap or unpaired spins, though true metals can get that warning too. A search of the primitive cell found none."]}, "run_times": ["r²SCAN relaxation of the crystal, with a search for lower electronic states, in the DFT code (5 atoms): 252 s on 32 vCPUs (AMD EPYC).", "PBEsol relaxation of the crystal, with a search for lower electronic states, in the DFT code (5 atoms): 208 s on 32 vCPUs (Intel Xeon).", "RPBE relaxation of the crystal, with a search for lower electronic states, in the DFT code (5 atoms): 502 s on 32 vCPUs (Intel Xeon).", "r²SCAN Fermi surface, in the DFT code (5 atoms): 31 s on 16 vCPUs (AMD EPYC).", "PBEsol Fermi surface, in the DFT code (5 atoms): 18 s on 16 vCPUs (AMD EPYC).", "RPBE Fermi surface, in the DFT code (5 atoms): 12 s on 16 vCPUs (AMD EPYC).", "r²SCAN with spin–orbit coupling Fermi surface, in the DFT code (5 atoms): 34 s on 16 vCPUs (AMD EPYC).", "LAK Fermi surface, in the DFT code (5 atoms): 19 s on 16 vCPUs (AMD EPYC).", "TASK Fermi surface, in the DFT code (5 atoms): 19 s on 16 vCPUs (AMD EPYC).", "HSE06 Fermi surface, in the DFT code (5 atoms): 27 s on 16 vCPUs (AMD EPYC).", "HSE06 Fermi surface after a search for lower electronic states, in the DFT code (5 atoms): 1,499 s on 16 vCPUs (Intel Xeon)."]}